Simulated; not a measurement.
{"series": "Ordered monolayers: R = pentafluorophenyl; bare rutile TiO₂(110); 2.61 molecules per nm²", "what_changes": "the head", "about": "These values are gathered from the members' own records, and the series may have further members that aren't given here. A pair of members is compared in the methods that have both. The methods disagree on it if two put it in opposite orders, each by more than any stated margin, and it's otherwise too close to tell if one is within that margin. Signs are counted likewise. A percentage is null where the mean size is within the margin. Agreement between methods doesn't show that they're right.", "quantities": [{"quantity": "the energy of the equation, per molecule, in eV", "methods_and_checks": ["Plane-wave PAW DFT in VASP 6.6.1, at 0 K with no vibrations. rev-vdW-DF2 relaxed the structures, and r²SCAN+rVV10, optB88-vdW and BEEF-vdW are single points on those. These calculations missed our marks against measured monolayers, as their changes of work function are off by 69 to 87%, mostly too negative, and their energies are unchecked. A second, harder search of 55 random layers found a packing over 0.1 eV lower for 3 of them, by up to 0.3 eV (16%). It moved their changes of work function, which depend strongly on the packing, by about 0.14 eV (12%) on average, and by up to 1.6 eV."], "members": [{"member": "R–COOH → RCOO* + H*", "rev-vdW-DF2": -2.06, "r²SCAN+rVV10": -2.35, "optB88-vdW": -2.31, "BEEF-vdW": -1.63}, {"member": "R–SH → RS* + H*", "rev-vdW-DF2": -1.07, "r²SCAN+rVV10": -1.31, "optB88-vdW": -1.31}]}, {"quantity": "the change of work function, in eV", "methods_and_checks": ["Plane-wave PAW DFT in VASP 6.6.1, at 0 K with no vibrations. rev-vdW-DF2 relaxed the structures, and r²SCAN+rVV10, optB88-vdW and BEEF-vdW are single points on those. These calculations missed our marks against measured monolayers, as their changes of work function are off by 69 to 87%, mostly too negative, and their energies are unchecked. A second, harder search of 55 random layers found a packing over 0.1 eV lower for 3 of them, by up to 0.3 eV (16%). It moved their changes of work function, which depend strongly on the packing, by about 0.14 eV (12%) on average, and by up to 1.6 eV."], "members": [{"member": "R–COOH → RCOO* + H*", "rev-vdW-DF2": -0.64, "r²SCAN+rVV10": -0.7, "optB88-vdW": -0.63, "BEEF-vdW": -0.52}, {"member": "R–SH → RS* + H*", "rev-vdW-DF2": 0.41, "r²SCAN+rVV10": 0.45, "optB88-vdW": 0.42, "BEEF-vdW": 0.5}], "agreement": {"margin": 0.3, "all methods": {"on_each_member's_sign": {"agree": 2, "disagree": 0}, "on_each_pair's_order": {"agree": 1, "disagree": 0}}, "r²SCAN+rVV10 against rev-vdW-DF2": {"on_each_member's_sign": {"agree": 2, "disagree": 0}, "on_each_pair's_order": {"agree": 1, "disagree": 0}, "mean_difference": -0.01, "mean_absolute_difference_as_percent_of_the_mean_size": 9.5, "mean_absolute_difference_in_changes_between_members_as_percent_of_their_mean_size": 9.5}, "optB88-vdW against rev-vdW-DF2": {"on_each_member's_sign": {"agree": 2, "disagree": 0}, "on_each_pair's_order": {"agree": 1, "disagree": 0}, "mean_difference": 0.01, "mean_absolute_difference_as_percent_of_the_mean_size": 1.9, "mean_absolute_difference_in_changes_between_members_as_percent_of_their_mean_size": 0.0}, "BEEF-vdW against rev-vdW-DF2": {"on_each_member's_sign": {"agree": 2, "disagree": 0}, "on_each_pair's_order": {"agree": 1, "disagree": 0}, "mean_difference": 0.105, "mean_absolute_difference_as_percent_of_the_mean_size": 20.0, "mean_absolute_difference_in_changes_between_members_as_percent_of_their_mean_size": 2.9}}}]}